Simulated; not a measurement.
{"formula": "Ti2Cu2Al", "space_group": "P4_2/mnm", "property": "magnetic ground state among collinear orders", "method": {"name": "r²SCAN", "program": "dft", "known_error": "On metals with no moment on V to Ni or in an f shell in our tests, it told rightly whether a magnet has a net moment or is an antiferromagnet in 4 of 7, gave moments to 7 of 18 that have no magnetic order, and made weak magnets' moments several times too large. Its competing phases and elements may have used any of our builds. Put on one zero, their energies agreed within 0.13 meV per atom in nine of ten, but about one magnetic run in fifty ended in another state."}, "notes": ["The moments are spins alone, and a site's is that within a sphere whose radius is about 0.4 of its atom's shortest bond.", "A label such as Ti1 counts that element's sites, in the structure's order.", "r²SCAN can give a metal moments that are too large, or that the real one lacks, and can choose the wrong order."], "caution": "Some of these results are doubtful; see the notes after them.", "structure": {"cell": {"a": 6.735, "c": 6.393}, "sites": [["Ti", "4f", 0.1465, 0.1465, 0], ["Ti", "4g", 0.3047, 0.6953, 0], ["Cu", "8j", 0.3722, 0.3722, 0.2016], ["Al", "4d", 0, 0.5, 0.25]], "relaxed_in": "r²SCAN", "starting_structure": "a guess, made by putting other elements into a known structure and scaling its cell"}, "values": {"magnetic_order": "ferromagnetic", "kind_of_order_is_decided_in_this_method": true, "net_moment_μB_per_formula_unit": 0.91, "magnetisation_T": 0.15, "site_moments_μB": {"Ti1": 0.43, "Ti2": 0.18, "Cu": 0.05}, "spin_polarisation_at_fermi_level_percent": -21, "list_of_orders": [{"order": "parallel spins", "energy_meV_per_magnetic_atom": 0}, {"order": "spins opposed in all of the Ti1–Ti1 pairs at 2.79 Å, 1/4 of the Ti1–Ti2 pairs at 3.23 Å, half of the Ti1–Ti1 pairs at 4.85 Å and all of the Ti2–Ti2 pairs at 4.88 Å", "energy_meV_per_magnetic_atom": 15.6}, {"order": "spins opposed in none of the Ti1–Ti1 pairs at 2.79 Å, 1/4 of the Ti1–Ti2 pairs at 3.23 Å, half of the Ti1–Ti1 pairs at 4.85 Å and all of the Ti2–Ti2 pairs at 4.88 Å", "energy_meV_per_magnetic_atom": 19.3}]}, "ground_state": {"method": "r²SCAN", "program": "dft", "energy_above_hull_meV_per_atom": 31}, "notes_on_the_results": {"notes": ["By their coarse meshes of k-points, the list's energies can be several meV off.", "The polarisation is averaged over about 0.1 eV, and is negative since it favours the minority spin.", "This is the lowest state found from 18 collinear starts. The list's distances and energies, per magnetic atom, are from rougher runs with fewer k-points, on the structure relaxed from parallel spins. With the two compared states relaxed and with the full k-points, the best other state lies 12.4 meV per magnetic atom higher. The list leaves out further states, from +21 up. The atoms that count as magnetic here are half of the Ti."]}}